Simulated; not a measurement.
{"what": "One Ar atom of 50 eV hits Si(100)-(2×1), with one F on each dimer atom, at 30° from the normal, as an ion from a plasma would", "aimed_at": "point 2 of an evenly scattered sequence, travelling at 36° from the x axis", "series": "Other records change one of the energy, the projectile, the angle, the aim and the surface.", "method": "Born–Oppenheimer dynamics on r²SCAN forces from plane-wave PAW DFT in VASP, at a cutoff of 400 eV, with the PAW files Si_GW, H_GW, F_GW_new and Ar_GW, the Γ point, Gaussian smearing of 0.08 eV and no dipole correction. Our script moved the atoms by velocity Verlet, with a varying time step. The slab was relaxed in r²SCAN, to forces of 0.02 eV/Å, and starts at rest, with no thermal or zero-point motion. The Ar arrives as a neutral atom with 50 eV far from the surface, and stands for an ion that has been neutralised on its way in. The atoms at the slab's back are on weak springs, with friction and a mass of at least 16 daltons, so that they take up the shock as a deep solid would. Atoms over 6.1 Å to the side of the first contact have a weaker friction, which takes up what would have spread sideways, unless the projectile has touched them or they're off their sites. Spin-polarised states are tried as atoms come loose. They're also tried every 70 steps while a bond is broken. From 337 fs on, up to 32 more trials come every four steps while a recoil of B, C, N, O, S, Se, Mo or W that has been torn from its bonds has no moment, or has come back with a high spin (when a lower one is tried), and up to 20 of them every ten steps while a bond is broken and there's no spin. A torn recoil counts as loose. If a trial's state is lower, and the atom or group that gains the moment is loose, that gets the difference back as motion, having been pulled back by too high a state. Otherwise the difference is lost. Whatever comes clear of the slab is taken out of the cell, and its energy is corrected for the rest of its way by calculating it and the slab apart. The run ends 60 fs after the last atom had 1 eV or was on its way out, or at a limit of time or steps. It goes on for up to 510 fs after the hardest collision while a halogen, or a projectile heavier than He, is driven in and most of the energy is potential, since it may then rebound. If a bond has changed, an atom other than H is over 2 Å from its place, or the slab has gained or lost an atom, it's then relaxed with its back held, which is a sudden quench.", "surface": "The slab was cut from the bulk crystal, with 7 atomic layers and an H-capped back. The lowest 2 layers and their H are held. For this impact it was repeated sideways, to 2 times the area and thickened by 2.7 Å of its crystal. The cell is Si₁₄₄F₁₆H₃₂, over 236 Å², and 13.2 Å thick. Here only 64 atoms count as its back, and the rest are free.", "known_errors": "This is one trajectory, and no yield or mean. The first collision changes smoothly with the aim and the energy, but what leaves and what damage stays can change wholly with a shift of a few tenths of an Å, as a real surface's vibrations would bring. The surface is undamaged, where one under a plasma is soon disordered. The electrons stay in their ground state, so an ion's neutralisation energy and any heating of the electrons are left out. Along the part of its path that lies no more than 1 Å outside the slab, Lindhard and Scharff's formula puts the projectile's loss to them at 2.0 eV (4% of its energy), which is only a rough guide for so slow an atom. The usual cells' sizes and frictions were tested with the learned potential NEP89 and a ZBL repulsion, on 780 impacts of Ar at 25 to 75 eV on 13 surfaces, against cells of about 800 to 1,500 atoms, which for the amorphous ones were wider but no deeper. The projectile's fate was the same in 97%, and the energy that it kept differed by a mean 0.4% of the impact's. Where either cell lost an atom off its top, both lost as many in about 70%. The counts of broken bonds differed by 28% of their mean. This sort of impact hasn't been checked against measurements.", "depths": "Depths count down from the host's top, which is the highest atom of its own elements in the slab at rest, outside any loose molecule, and are negative above that. Bonds are judged by distance.", "first_atoms_near_the_line_of_flight_in_r²SCAN": [{"atom": "F", "depth_Å": -1.52, "off_the_line_by_Å": 1.28, "bonded_to": "1 Si", "its_shortest_bond_Å": 1.61, "Bader_charge_e": -0.84}, {"atom": "Si", "depth_Å": 0.0, "off_the_line_by_Å": 0.76, "bonded_to": "3 Si and 1 F", "its_shortest_bond_Å": 1.61, "Bader_charge_e": 0.89}, {"atom": "Si", "depth_Å": 1.19, "off_the_line_by_Å": 1.74, "bonded_to": "4 Si", "its_shortest_bond_Å": 2.35}, {"atom": "Si", "depth_Å": 1.19, "off_the_line_by_Å": 1.61, "bonded_to": "4 Si", "its_shortest_bond_Å": 2.35}], "outcome_in_r²SCAN": "The Ar is reflected, and keeps 2.06 eV (4.1% of its energy). Nothing else leaves within 580 fs. Once relaxed, atoms of the slab that have moved by over 1 Å: 4 Si and 4 F (the deepest began 1.2 Å beneath the host's top), of which 2 took a like atom's place (1 with no change of bonds, as when a group turns). The furthest move is 4.38 Å. Bonds between its remaining atoms that are broken: 7 Si–Si and 2 Si–F. New ones: 6 Si–Si and 2 Si–F (1.60 to 2.64 Å).", "the_trajectory_in_r²SCAN": {"fs": 580, "steps": 241, "the_projectile's_greatest_depth_Å": 0.9, "its_closest_approaches_Å": {"F": 1.58, "Si": 1.53}, "falls_to_a_lower_electronic_state": ["0.16 eV at 82 fs", "0.06 eV at 283 fs", "0.04 eV at 370 fs"], "what_came_clear": [{"what": "Ar", "through": "the top", "clear_after_fs": 343, "kinetic_energy_far_away_eV": 2.06, "degrees_from_the_normal": 24, "turned_by_degrees": 135, "cost_of_the_rest_of_its_way_when_taken_out_eV": 0.04}], "greatest_kinetic_energy_of_one_of_the_slab's_atoms_eV": {"Si": {"in_the_trajectory": 12.0, "from_a_head-on_collision_of_two_free_atoms": 48.48}, "F": {"in_the_trajectory": 11.31, "from_a_head-on_collision_of_two_free_atoms": 43.68}}, "where_the_energy_is_at_the_end_eV": {"the_motion_of_all_that_left": 2.06, "the_motion_of_all_that_stayed": 11.43, "potential_energy": 18.36, "taken_up_by_friction": 17.93, "lost_in_changes_of_electronic_state": 0.26, "lost_by_the_total's_error": -0.05}, "some_steps": {"columns": ["fs", "the projectile's depth, Å", "its kinetic energy, eV", "its nearest atom, Å", "the slab's kinetic energy, eV", "the potential energy, eV"], "rows": [[0.8, -4.68, 50.01, "F 3.24", 0.0, -0.01], [5.0, -4.11, 49.96, "F 2.77", 0.0, 0.05], [9.2, -3.55, 49.68, "F 2.40", 0.0, 0.33], [13.4, -2.99, 49.01, "F 2.17", 0.04, 0.97], [17.7, -2.44, 47.91, "F 2.17", 0.2, 1.9], [22.0, -1.89, 43.17, "F 1.72", 0.88, 5.96], [26.7, -1.32, 33.63, "F 1.61", 6.17, 10.21], [32.2, -0.72, 21.35, "Si 1.55", 14.18, 14.51], [33.4, -0.6, 18.17, "Si 1.53", 16.15, 15.76], [69.7, 0.66, 2.95, "Si 2.63", 28.93, 18.11], [165.0, 0.32, 1.52, "Si 2.94", 15.16, 30.89], [250.4, -1.5, 1.75, "F 2.81", 16.79, 25.78], [334.1, -3.74, 2.11, "F 3.67", 13.27, 26.12], [376.1, null, null, null, 16.27, 21.37], [544.0, null, null, null, 12.26, 18.8]]}}, "the_hardest_collision": {"about": "The step with the greatest force on the projectile, before anything had left. Its potential energy counts from the slab at rest and the projectile far away, and is a single point in each method on r²SCAN's structures. ", "fs": 33.4, "depth_Å": -0.6, "nearest_atom": "Si", "distance_Å": 1.53, "r²SCAN_force_eV_per_Å": 37.8, "the_projectile's_kinetic_energy_eV": 18.17, "potential_energy_eV": {"r²SCAN": 15.76, "r²SCAN+rVV10": 15.59, "PBEsol": 14.89, "RPBE": 16.1, "HSE06": 15.9}, "the_methods'_spread": "1.21 eV, which is 2% of the impact's energy", "potential_energy_in_tests_eV": {"r²SCAN with a cutoff of 600 eV": 15.71}}, "afterwards": {"about": "The slab was relaxed in r²SCAN to forces of 0.04 eV/Å, which can leave a few tenths of an eV of strain. The lasting energy is that of this slab, and of each atom or group that was taken out, relaxed and at rest, over the untouched slab's and the free projectile's. The other methods' are single points on r²SCAN's structures. One k-point couples the damage to its periodic images, so each method's value includes +0.51 eV, by which a shifted 2×2 mesh changes r²SCAN's on the same structures. Each atom's places are those of its periodic image that began nearest the first contact, which needn't be the one that was pushed.", "lasting_energy_eV (negative is downhill)": {"r²SCAN": 7.84, "r²SCAN+rVV10": 7.76, "PBEsol": 7.14, "RPBE": 7.34}, "methods_on_its_sign": "they agree", "starting_places_with_no_like_atom_within_1_Å": "4 Si and 2 F", "the_furthest_moves_of_over_1_Å": ["F from 4.79 4.33 1.52 to 6.13 8.42 0.74", "Si from -3.74 -3.45 0.00 to -0.29 -2.18 0.61", "F from 2.07 1.61 1.52 to 4.74 3.72 1.52", "F from -3.37 -3.83 1.52 to -1.17 -1.40 1.74", "Si from 1.69 1.99 0.00 to 2.05 4.75 -0.40", "F from -0.65 -1.11 1.52 to 0.31 0.92 1.90", "Si from -1.03 -0.73 0.00 to -0.32 0.96 0.43", "Si from 0.90 5.51 -1.20 to -0.19 6.68 -0.36"]}, "starting_structure": {"about": "36 atoms at and beneath the first contact, relaxed in r²SCAN. All places are in Cartesian Å, with x and y from the aim, and z from the host's top. The line of flight crosses x = y = 0 at z = 3.50.", "cell": [[10.872, 10.872, 0.0], [-10.872, 10.872, 0.0], [0.0, 0.0, 27.2]], "r²SCAN_gap_on_these_k-points_eV": 1.16, "atoms": ["F -0.65 -1.11 1.52", "F 2.07 1.61 1.52", "F -3.37 -3.83 1.52", "F -3.12 1.36 1.51", "F -0.40 4.08 1.51", "F 2.32 -4.07 1.51", "F 5.03 -1.35 1.51", "Si -1.03 -0.73 0.00", "Si 1.69 1.99 0.00", "Si -2.74 0.98 0.00", "Si -0.02 3.70 0.00", "Si 2.70 -4.45 0.00", "Si -3.74 -3.45 0.00", "Si 5.42 -1.74 0.00", "Si -5.45 -1.74 0.00", "Si 0.78 0.18 -1.19", "Si -1.94 -2.53 -1.19", "Si 3.50 2.90 -1.19", "Si -1.82 2.79 -1.20", "Si 3.61 -2.65 -1.20", "Si -4.54 0.07 -1.20", "Si 0.90 5.51 -1.20", "Si 0.90 -5.37 -1.20", "Si 2.20 -1.23 -2.46", "Si -0.52 -3.95 -2.46", "Si 4.91 1.49 -2.46", "Si -3.24 4.21 -2.46", "Si -0.52 1.48 -2.67", "Si -3.24 -1.23 -2.67", "Si 2.20 4.20 -2.67", "Si 0.84 -2.59 -3.85", "Si 3.56 0.13 -3.85", "Si -1.88 0.12 -4.00", "Si 0.84 2.84 -4.00", "Si -0.49 -1.26 -5.28", "Si 2.23 1.46 -5.28"]}, "run_times": ["r²SCAN relaxation in VASP (192 atoms): 1,748 s on 32 vCPUs (AMD EPYC).", "single points of a free atom or molecule in VASP, in several spin states (r²SCAN), 2 runs (1 atoms): 32 to 34 s each on 16 vCPUs (AMD EPYC, Intel Xeon).", "a leg of a r²SCAN trajectory in VASP, 11 runs (193 atoms): 5,820 to 8,290 s each on 32 vCPUs (AMD EPYC, Intel Xeon).", "single points in VASP (r²SCAN, r²SCAN+rVV10, PBEsol, RPBE), 3 runs (192 to 193 atoms): 435 to 1,315 s each on 32 vCPUs (AMD EPYC, Intel Xeon).", "single points of a free atom or molecule in VASP, in several spin states (r²SCAN, r²SCAN+rVV10, PBEsol, RPBE) (1 atoms): 54 s on 16 vCPUs (AMD EPYC).", "r²SCAN relaxation in VASP, after an impact (192 atoms): 12,764 s on 32 vCPUs (AMD EPYC).", "single point in VASP (r²SCAN), 4 runs (192 to 193 atoms): 310 to 1,698 s each on 32 vCPUs (AMD EPYC).", "r²SCAN single point in VASP, with Bader's charges by critic2 (192 atoms): 302 s on 32 vCPUs (Intel Xeon).", "single points in VASP (r²SCAN, HSE06), 2 runs (192 to 193 atoms): 2,060 to 2,297 s each on 32 vCPUs (AMD EPYC).", "single points of a free atom or molecule in VASP, in several spin states (r²SCAN, HSE06) (1 atoms): 52 s on 16 vCPUs (AMD EPYC)."]}